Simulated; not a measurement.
{"material": "amorphous Ge₂₁Si₁₂S₆₇", "family": "chalcogenide glasses", "design": {"Ge": 21, "As": 0, "Sb": 0, "Si": 12, "Ga": 0, "chalcogens": {"S": 100}}, "nominal_atomic_percent": {"Ge": 21, "Si": 12, "S": 67.0}, "method": "One small cell of this glass, which a learned potential quenched from the melt. r²SCAN-D3 in the DFT code relaxed the atoms without spin, in a cell whose volume the potential had set, and HSE06 was run on the result. A gap lies between a cell's highest filled and lowest empty levels at Γ. The gap without tail states leaves about four orbitals per hundred atoms out of each band. The formation energy is from the elements' crystals, with no correction. The quench is many orders of magnitude faster than any real melt's, and the glass has no hydrogen or pores, so a deposited film may be denser or lighter. This composition may crystallise or unmix when it is really melted. In tests r²SCAN-D3 lowered the potential's resting cells by 20 to 75 meV/atom, so the potential's structures are approximate.", "check_against_measurements": "None of these values has been checked against measurements.", "atoms_in_the_cell": {"Ge": 17, "S": 54, "Si": 10}, "shows_crystalline_order": false, "formation_energy_ev_per_atom": -0.404, "r2scan_gap_ev": 0.07, "r2scan_gap_without_tail_states_ev": 2.746, "hse06_gap_ev": 0.149, "hse06_gap_without_tail_states_ev": 3.456, "relaxation": {"converged": true, "steps": 10, "energy_change_ev": -0.931, "largest_force_left_ev_per_angstrom": 0.044}, "structure_from_the_learned_potential": {"cubic_cell_side_angstrom": 13.762, "positions_angstrom": {"Ge": [[8.559, 9.122, 6.278], [8.084, 4.876, 12.685], [6.376, 9.452, 8.84], [13.545, 2.784, 0.346], [7.682, 3.913, 9.095], [10.232, 3.237, 1.544], [7.021, 9.794, 12.924], [8.896, 1.05, 6.761], [0.011, 7.453, 6.162], [0.953, 13.37, 9.507], [2.298, 12.488, 6.455], [10.19, 12.051, 5.028], [0.574, 5.135, 11.512], [3.836, 11.408, 10.142], [8.719, 7.258, 0.595], [1.077, 13.365, 1.317], [3.245, 11.582, 2.291]], "S": [[6.637, 10.121, 6.728], [9.188, 6.779, 12.23], [10.63, 2.159, 5.88], [1.511, 3.715, 12.977], [10.379, 7.03, 2.116], [6.239, 4.536, 7.49], [12.275, 1.711, 12.622], [1.77, 11.453, 8.708], [7.583, 1.406, 4.976], [3.639, 10.756, 5.472], [3.325, 3.148, 6.422], [3.948, 2.559, 9.528], [1.169, 11.936, 3.029], [5.697, 11.542, 13.266], [8.057, 9.327, 1.073], [5.394, 8.367, 12.435], [12.253, 4.18, 1.534], [11.85, 8.898, 13.124], [0.3, 7.737, 8.349], [8.579, 10.135, 11.36], [1.768, 0.443, 11.411], [7.133, 5.69, 0.791], [7.423, 11.12, 9.971], [8.101, 6.937, 6.063], [2.578, 10.426, 11.905], [0.998, 5.478, 6.081], [9.158, 10.037, 4.382], [0.565, 4.309, 9.421], [7.013, 7.39, 9.465], [12.085, 10.116, 2.576], [9.532, 5.21, 8.834], [1.19, 7.287, 11.808], [6.664, 4.126, 11.101], [0.564, 1.611, 2.083], [9.251, 12.648, 7.086], [9.089, 4.126, 3.261], [3.443, 6.03, 8.636], [4.667, 11.754, 4.041], [10.247, 1.179, 2.466], [4.208, 9.377, 9.104], [13.386, 12.444, 13.652], [8.228, 1.741, 8.796], [0.861, 9.05, 4.885], [13.744, 7.202, 1.328], [12.663, 13.045, 10.262], [9.868, 8.8, 8.061], [9.395, 3.127, 13.224], [12.24, 5.542, 12.177], [0.977, 1.174, 7.902], [3.232, 13.226, 0.759], [11.734, 7.609, 5.263], [3.438, 9.541, 1.349], [12.155, 11.131, 5.881], [4.172, 13.607, 7.333]], "Si": [[4.199, 10.01, 13.152], [4.24, 4.104, 8.088], [11.933, 8.324, 1.428], [12.53, 9.504, 4.591], [8.641, 7.024, 8.13], [3.093, 1.565, 7.827], [13.522, 0.069, 12.04], [1.339, 5.869, 8.167], [9.385, 2.207, 4.14], [13.197, 7.256, 13.019]]}}, "structure_relaxed_by_dft": {"cubic_cell_side_angstrom": 13.762, "positions_angstrom": {"Ge": [[8.549, 9.247, 6.282], [8.143, 4.844, 12.754], [6.1, 9.436, 8.669], [13.325, 2.857, 0.294], [7.842, 3.904, 9.117], [10.053, 3.077, 1.59], [6.851, 9.849, 12.941], [9.287, 1.109, 6.976], [0.056, 7.228, 6.212], [0.776, 13.459, 9.375], [2.371, 12.306, 6.497], [10.614, 12.162, 5.275], [0.615, 5.093, 11.545], [3.662, 11.341, 10.044], [8.769, 7.309, 0.529], [1.004, 13.491, 1.301], [3.142, 11.772, 2.261]], "S": [[6.594, 10.255, 6.666], [9.331, 6.674, 12.225], [10.827, 2.34, 5.906], [1.413, 3.787, 13.196], [10.315, 7.087, 2.126], [6.402, 4.255, 7.437], [12.241, 1.836, 12.404], [1.58, 11.487, 8.639], [7.826, 1.189, 5.27], [3.657, 10.744, 5.274], [3.429, 3.036, 6.277], [4.013, 2.419, 9.428], [1.127, 12.214, 3.126], [5.581, 11.631, 13.323], [8.189, 9.411, 0.893], [5.176, 8.438, 12.581], [11.964, 4.217, 1.407], [11.933, 8.878, 13.158], [0.513, 7.585, 8.381], [8.238, 10.254, 11.24], [1.674, 0.52, 11.231], [7.152, 5.773, 0.777], [6.963, 11.141, 9.929], [8.062, 7.071, 6.007], [2.448, 10.584, 11.918], [0.806, 5.137, 6.201], [9.377, 10.271, 4.565], [0.696, 4.145, 9.531], [6.775, 7.428, 9.327], [12.276, 9.982, 2.646], [9.511, 5.369, 8.806], [1.377, 7.189, 11.883], [6.769, 4.154, 11.089], [0.314, 1.681, 2.029], [9.951, 12.805, 7.433], [8.969, 3.998, 3.31], [3.551, 5.886, 8.426], [4.544, 12.074, 4.034], [10.217, 1.064, 2.552], [3.926, 9.358, 8.873], [13.422, 12.504, 13.578], [8.66, 1.809, 9.043], [1.032, 8.698, 4.85], [13.743, 7.015, 1.313], [12.513, 13.1, 10.207], [9.718, 8.895, 8.18], [9.015, 2.881, 13.367], [12.28, 5.615, 11.984], [0.989, 1.147, 7.681], [3.18, 13.422, 0.755], [11.777, 7.612, 5.401], [3.25, 9.719, 1.424], [12.569, 11.059, 5.94], [4.168, 13.47, 7.309]], "Si": [[4.026, 10.141, 13.218], [4.356, 3.959, 7.982], [12.003, 8.241, 1.452], [12.761, 9.373, 4.648], [8.501, 7.129, 8.097], [3.133, 1.502, 7.713], [13.446, 0.135, 11.966], [1.417, 5.658, 8.196], [9.458, 2.142, 4.263], [13.286, 7.217, 12.987]]}}, "run_times": ["a learned potential's quench at 0.5 K/ps in LAMMPS, 4 melts to a run, 4 runs (400 atoms): 5,088 to 7,165 s each on 4 vCPUs (AMD EPYC, Intel Xeon).", "a learned potential's quench of 6 small cells in LAMMPS (81 atoms): 200 s on 4 vCPUs (AMD EPYC).", "r²SCAN-D3 relaxation, 6 runs (80 to 82 atoms): 71 to 868 s each on 16 vCPUs (AMD EPYC, Intel Xeon).", "r²SCAN-D3 single point, 6 runs (80 to 82 atoms): 8 to 15 s each on 16 vCPUs (AMD EPYC, Intel Xeon).", "HSE06 single point, 6 runs (80 to 82 atoms): 17 to 53 s each on 16 vCPUs (AMD EPYC, Intel Xeon)."]}